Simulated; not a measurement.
{"series": "Thermal ALD on Pt(111) with chd", "what_changes": "the metal's precursor", "about": "These values are gathered from the members' own records, and the series may have further members that aren't given here. A pair of members is compared in the methods that have both. The methods disagree on it if two put it in opposite orders, each by more than any stated margin, and it's otherwise too close to tell if one is within that margin. Signs are counted likewise. A percentage is null where the mean size is within the margin. Agreement between methods doesn't show that they're right.", "quantities": [{"quantity": "the lowest temperature at which the film grows, limited or not, in K", "methods_and_checks": ["Our own mean-field simulations of thermal ALD on one face of the film, every 25 °C from 50 to 650 °C, with rate constants from plane-wave DFT: rev-vdW-DF2's structures and vibrations, and each functional's single points. Doses are 10 Pa of the precursor for 2 s and 100 Pa of each co-reactant for 10 s. optB88-vdW is close kin to rev-vdW-DF2, and RPBE has no dispersion, which can give a molecule a false barrier to landing. The model has only the film's own surface and buries free carbon only where a quantity says so, so it can miss the decomposition that ends a real window. It assumes that by-products never return, so that an uphill cycle can run, that a dose of Si or B limits itself, and that just one layer of a compound film can react in a cycle, and mixes freely. It also assumes that H and a co-reactant's own species don't crowd the precursor's, though in DFT's layers they do. Many windows rest on that, so a note gives rev-vdW-DF2's value with shared crowding where it differs. Each cycle has its own list of steps, whose choice can change a carbon-bearing precursor's growth hundreds of times, and decide whether there is any. A full layer can jam, since a step's products need their whole size in it, which can give a false lack of growth. Growth can be very sensitive to those sizes: making one residue 7% smaller cut one cycle's a hundredfold, and giving fragments that differ only in H their own sizes, in place of one, moved some onsets by over 200 K, in several functionals alike. Growth counts as the film's where it's near its composition, the precursor doesn't go on depositing with its residues, and no one foreign solid stays favoured, with over one atom a nm² of its foreign elements on the face, through all the doses (in unlimited growth, the precursor's) of the last cycle, or of most of the last ones where they swing. One usually is after some dose, so a real film may be impure. Growth doesn't count as self-limited where a longer dose of the precursor, or of a co-reactant with Al or Zn, was found to raise the deposit steeply, to several layers. All four functionals put every checked deposition from a halide, a carbonyl or RuO4 too far uphill, by about half of its enthalpy's mean size, so a lack of growth, or etching, may be false even where they agree. This model missed our pass mark against published processes (70% of each outcome right, and temperatures within 50 K, better than guessing their median and 75% in order). So did an earlier version, whose cases guided its changes. It ran at its own doses, on flat faces, and is fitted to no case, but wasn't built blind to any. Growth counted, self-limited or not, at any temperature that the paper tried, unless one foreign solid stayed favoured. The figures are rev-vdW-DF2's. Its new cases are too few for a pass. Of 6 processes that grew the metal, it grew it in 3, but all of those are just old cases with one more dose. In 6 that grew an oxide or a nitride, it grew no metal, but nothing else either. For 7 precursors, its temperatures of decomposition were a mean 219 K from the published ones (42% of the absolute temperature; +162 K with its sign), or 120 K (23%; +40 K) if their carbon can become graphite, against 85 K for guessing their median. Many of the published ones are only upper bounds, and one is disputed. On the old cases, which are no test of the changes, it grew the metal in 19 of the 24 that did (RPBE in 4, and rev-vdW-DF2 in 2 if every adsorbate crowds every other), and wrongly in 3 of the 11 that didn't. It was off by 78 K (16%; +58 K) in 18 lowest reported temperatures of growth, against 47 K for guessing, and by 267 K (50%; +255 K) in 8 of decomposition, or 126 K (24%; +37 K) with graphite, against 86 K. Temperatures outside 50 to 650 °C count as those ends, and without graphite 9 of the 15 precursors didn't decompose below 650 °C. Most of the processes that grew the metal burn the ligands of Ru, Rh or Ir, and none confirms the model's growth from a chloride, or of a silicide or an aluminide. The model also missed our pass mark on published processes for Co, Cu, Ni, Pt, W and four nitrides, with no silicide or aluminide among them. They were listed beforehand, but the model was then changed after runs on closely related cycles, and a few weren't calculated. In rev-vdW-DF2 it grew the metal in 13 of 15 that did (7 if every adsorbate crowds every other, and 4 in RPBE), though two of those were only a Cu precursor's own decomposition. The count stayed at 13 until more of nitrogen's steps were added, which made it 14, but that came after these results had been seen, so the gain is no test. It grew the metal in just 2 of 12 more that had been set aside as poorer tests. It grew a conducting nitride in 2 of 10 that did, and only from 450 °C. Of 28 that gave an oxide, another nitride or nothing, it wrongly grew the conductor in 11 (4 with that crowding), and nothing in 14. With O₂ or O₃ as the only co-reactant, all 12 processes of Co, Cu, Ni and W really gave oxides, but it gave the metal in 7. It was off by a mean 122 K (23% of the absolute temperature; +89 K with its sign) in 11 lowest reported temperatures of growth, most of all on the nitrides, against 79 K for guessing their median. In 11 temperatures of decomposition, many only bounds and none on Cu or Ni, it was off by 264 K (51%; +264 K), or 135 K (26%; +84 K) with graphite, against 66 K. Those figures count as 650 °C the 2 that didn't grow below that, and the 7 that didn't decompose (1 with graphite)."], "members": [{"member": "Pt(CH2CHCH2)2", "note": "None up to 923 K in optB88-vdW and RPBE. Perhaps lower in rev-vdW-DF2 and r²SCAN+rVV10. The cycles already deposit from 323 K in optB88-vdW (solid C) and 873 K in RPBE (solid C), and only the favouring of that solid keeps this from counting. How much of it would form wasn't calculated. As the precursor lands, a ligand already lets go of much of its hold on the metal, so its binding includes that, and its first barriers aren't those of the whole molecule. Whether a search finds such a form is partly chance, and can make similar precursors' binding differ by over 2 eV. The precursor's carbon has no sink in the model's main runs, so any that stays shuts the face, and limits the growth by assumption. A lack of deposition by the precursor alone, or a window's upper end, is therefore no sign that it's stable. In the other limit, if its carbon can also become graphite with no barrier, which may be too easy, the precursor alone first goes on depositing at 50 °C in rev-vdW-DF2. Only bare C atoms and chains become graphite, so any other fragments can jam the face, and delay that by over 100 K.", "rev-vdW-DF2": 323.0, "r²SCAN+rVV10": 323.0}, {"member": "Pt(CH3)2(CO)2", "note": "None up to 923 K in rev-vdW-DF2, r²SCAN+rVV10, optB88-vdW and RPBE. In optB88-vdW it may lie at a temperature above 673 K whose equations couldn't be integrated. The cycles already deposit from 323 K in rev-vdW-DF2 (solid C), 323 K in r²SCAN+rVV10 (solid C), 398 K in optB88-vdW (solid C) and 373 K in RPBE (solid C), and only the favouring of that solid keeps this from counting. How much of it would form wasn't calculated. The precursor's carbon has no sink in the model's main runs, so any that stays shuts the face, and limits the growth by assumption. A lack of deposition by the precursor alone, or a window's upper end, is therefore no sign that it's stable. In the other limit, if its carbon can also become graphite with no barrier, which may be too easy, the precursor alone first goes on depositing at 125 °C in rev-vdW-DF2. Only bare C atoms and chains become graphite, so any other fragments can jam the face, and delay that by over 100 K. Growth counts as self-limited at 125 °C in rev-vdW-DF2, though it's unlimited at a lower temperature. Only thresholds tell the two apart, so it may still rise in step with the dose. At 100 °C in rev-vdW-DF2 the cycles don't settle, but swing, and their mean is given. Such swings need the model's uniform layer, and may not be real."}, {"member": "Pt(CH3)2(cod)", "note": "None up to 923 K in rev-vdW-DF2, r²SCAN+rVV10, optB88-vdW and RPBE. The cycles already deposit from 848 K in optB88-vdW (solid C), and only the favouring of that solid keeps this from counting. How much of it would form wasn't calculated. As the precursor lands, a ligand already lets go of much of its hold on the metal, so its binding includes that, and its first barriers aren't those of the whole molecule. Whether a search finds such a form is partly chance, and can make similar precursors' binding differ by over 2 eV. The precursor's carbon has no sink in the model's main runs, so any that stays shuts the face, and limits the growth by assumption. A lack of deposition by the precursor alone, or a window's upper end, is therefore no sign that it's stable. In the other limit, if its carbon can also become graphite with no barrier, which may be too easy, the precursor alone first goes on depositing at 450 °C in rev-vdW-DF2. Only bare C atoms and chains become graphite, so any other fragments can jam the face, and delay that by over 100 K."}, {"member": "Pt(CH3)3Cp", "note": "None up to 923 K in optB88-vdW and RPBE. Perhaps lower in r²SCAN+rVV10. With shared crowding, none. The cycles already deposit from 323 K in rev-vdW-DF2 (solid C) and 348 K in optB88-vdW (solid C), and only the favouring of that solid keeps this from counting. How much of it would form wasn't calculated. At 100 °C rev-vdW-DF2 favours solid C after Pt(CH3)3Cp, by 1.03 eV an atom. The model keeps such atoms on top, for another dose to remove, so a real film may be less pure, or that solid. As the precursor lands, a ligand already lets go of much of its hold on the metal, so its binding includes that, and its first barriers aren't those of the whole molecule. Whether a search finds such a form is partly chance, and can make similar precursors' binding differ by over 2 eV. The precursor's carbon has no sink in the model's main runs, so any that stays shuts the face, and limits the growth by assumption. A lack of deposition by the precursor alone, or a window's upper end, is therefore no sign that it's stable. In the other limit, if its carbon can also become graphite with no barrier, which may be too easy, the precursor alone first goes on depositing at 425 °C in rev-vdW-DF2. Only bare C atoms and chains become graphite, so any other fragments can jam the face, and delay that by over 100 K. ", "rev-vdW-DF2": 348.0, "r²SCAN+rVV10": 323.0}, {"member": "Pt(MeCp)(CH3)3", "note": "None up to 923 K in rev-vdW-DF2, r²SCAN+rVV10, optB88-vdW and RPBE. The cycles already deposit from 423 K in rev-vdW-DF2 (solid C) and 423 K in optB88-vdW (solid C), and only the favouring of that solid keeps this from counting. How much of it would form wasn't calculated. The precursor's carbon has no sink in the model's main runs, so any that stays shuts the face, and limits the growth by assumption. A lack of deposition by the precursor alone, or a window's upper end, is therefore no sign that it's stable. In the other limit, if its carbon can also become graphite with no barrier, which may be too easy, the precursor alone first goes on depositing at 425 °C in rev-vdW-DF2. Only bare C atoms and chains become graphite, so any other fragments can jam the face, and delay that by over 100 K. "}, {"member": "Pt(PF3)4", "note": "None up to 923 K in RPBE. Perhaps lower in rev-vdW-DF2, r²SCAN+rVV10 and optB88-vdW.", "rev-vdW-DF2": 323.0, "r²SCAN+rVV10": 323.0, "optB88-vdW": 323.0}, {"member": "Pt(acac)2", "note": "None up to 923 K in rev-vdW-DF2, r²SCAN+rVV10, optB88-vdW and RPBE. The cycles already deposit from 373 K in rev-vdW-DF2 (solid C), 398 K in r²SCAN+rVV10 (solid C) and 373 K in optB88-vdW (solid C), and only the favouring of that solid keeps this from counting. How much of it would form wasn't calculated. The precursor's carbon has no sink in the model's main runs, so any that stays shuts the face, and limits the growth by assumption. A lack of deposition by the precursor alone, or a window's upper end, is therefore no sign that it's stable. In the other limit, if its carbon can also become graphite with no barrier, which may be too easy, the precursor alone first goes on depositing at 175 °C in rev-vdW-DF2. Only bare C atoms and chains become graphite, so any other fragments can jam the face, and delay that by over 100 K. At 125 to 150 °C in optB88-vdW the cycles don't settle, but swing, and their mean is given. Such swings need the model's uniform layer, and may not be real."}, {"member": "PtF6", "note": "None up to 923 K in r²SCAN+rVV10 and RPBE. With shared crowding, 373 K. At 100 °C rev-vdW-DF2 favours solid PtF4 after PtF6, by 0.26 eV an atom. The model keeps such atoms on top, for another dose to remove, so a real film may be less pure, or that solid. PtF4 or PtF5 leaves as fast as its vapour pressure in the model allows at 50 to 75 °C in rev-vdW-DF2; 175 °C in r²SCAN+rVV10; 125 to 150 °C in optB88-vdW. That rate is an upper bound, and the pressure can be several powers of ten off, so any etching, onset or end of growth there is unsure. Up to 400 °C the film is etched as PtF4 in only some functionals (125 to 400 °C in RPBE), so that may be their error. At 125 °C that gas's vapour pressure is about 1e-2 Pa in rev-vdW-DF2, 1e-8 Pa in r²SCAN+rVV10, 1e-5 Pa in optB88-vdW and 1e12 Pa in RPBE.", "rev-vdW-DF2": 348.0, "optB88-vdW": 398.0}], "agreement": {"margin": 25.0, "all methods": {"on_each_member's_sign": {"agree": 4, "disagree": 0}, "on_each_pair's_order": {"agree": 0, "disagree": 0, "too_close_to_tell": 4}}, "r²SCAN+rVV10 against rev-vdW-DF2": {"on_each_member's_sign": {"agree": 3, "disagree": 0}, "on_each_pair's_order": {"agree": 0, "disagree": 0, "too_close_to_tell": 3}, "mean_difference": -8.33, "mean_absolute_difference_as_percent_of_the_mean_size": 2.5, "mean_absolute_difference_in_changes_between_members_as_percent_of_their_mean_size": null}, "optB88-vdW against rev-vdW-DF2": {"on_each_member's_sign": {"agree": 2, "disagree": 0}, "on_each_pair's_order": {"agree": 0, "disagree": 0, "too_close_to_tell": 1}, "mean_difference": 25.0, "mean_absolute_difference_as_percent_of_the_mean_size": 7.5, "mean_absolute_difference_in_changes_between_members_as_percent_of_their_mean_size": null}}}, {"quantity": "the lowest temperature at which the precursor by itself goes on depositing its metal, or a carbide, nitride, oxide or phosphide of it, in K", "methods_and_checks": ["Our own mean-field simulations of thermal ALD on one face of the film, every 25 °C from 50 to 650 °C, with rate constants from plane-wave DFT: rev-vdW-DF2's structures and vibrations, and each functional's single points. Doses are 10 Pa of the precursor for 2 s and 100 Pa of each co-reactant for 10 s. optB88-vdW is close kin to rev-vdW-DF2, and RPBE has no dispersion, which can give a molecule a false barrier to landing. The model has only the film's own surface and buries free carbon only where a quantity says so, so it can miss the decomposition that ends a real window. It assumes that by-products never return, so that an uphill cycle can run, that a dose of Si or B limits itself, and that just one layer of a compound film can react in a cycle, and mixes freely. It also assumes that H and a co-reactant's own species don't crowd the precursor's, though in DFT's layers they do. Many windows rest on that, so a note gives rev-vdW-DF2's value with shared crowding where it differs. Each cycle has its own list of steps, whose choice can change a carbon-bearing precursor's growth hundreds of times, and decide whether there is any. A full layer can jam, since a step's products need their whole size in it, which can give a false lack of growth. Growth can be very sensitive to those sizes: making one residue 7% smaller cut one cycle's a hundredfold, and giving fragments that differ only in H their own sizes, in place of one, moved some onsets by over 200 K, in several functionals alike. Growth counts as the film's where it's near its composition, the precursor doesn't go on depositing with its residues, and no one foreign solid stays favoured, with over one atom a nm² of its foreign elements on the face, through all the doses (in unlimited growth, the precursor's) of the last cycle, or of most of the last ones where they swing. One usually is after some dose, so a real film may be impure. Growth doesn't count as self-limited where a longer dose of the precursor, or of a co-reactant with Al or Zn, was found to raise the deposit steeply, to several layers. All four functionals put every checked deposition from a halide, a carbonyl or RuO4 too far uphill, by about half of its enthalpy's mean size, so a lack of growth, or etching, may be false even where they agree. This model missed our pass mark against published processes (70% of each outcome right, and temperatures within 50 K, better than guessing their median and 75% in order). So did an earlier version, whose cases guided its changes. It ran at its own doses, on flat faces, and is fitted to no case, but wasn't built blind to any. Growth counted, self-limited or not, at any temperature that the paper tried, unless one foreign solid stayed favoured. The figures are rev-vdW-DF2's. Its new cases are too few for a pass. Of 6 processes that grew the metal, it grew it in 3, but all of those are just old cases with one more dose. In 6 that grew an oxide or a nitride, it grew no metal, but nothing else either. For 7 precursors, its temperatures of decomposition were a mean 219 K from the published ones (42% of the absolute temperature; +162 K with its sign), or 120 K (23%; +40 K) if their carbon can become graphite, against 85 K for guessing their median. Many of the published ones are only upper bounds, and one is disputed. On the old cases, which are no test of the changes, it grew the metal in 19 of the 24 that did (RPBE in 4, and rev-vdW-DF2 in 2 if every adsorbate crowds every other), and wrongly in 3 of the 11 that didn't. It was off by 78 K (16%; +58 K) in 18 lowest reported temperatures of growth, against 47 K for guessing, and by 267 K (50%; +255 K) in 8 of decomposition, or 126 K (24%; +37 K) with graphite, against 86 K. Temperatures outside 50 to 650 °C count as those ends, and without graphite 9 of the 15 precursors didn't decompose below 650 °C. Most of the processes that grew the metal burn the ligands of Ru, Rh or Ir, and none confirms the model's growth from a chloride, or of a silicide or an aluminide. The model also missed our pass mark on published processes for Co, Cu, Ni, Pt, W and four nitrides, with no silicide or aluminide among them. They were listed beforehand, but the model was then changed after runs on closely related cycles, and a few weren't calculated. In rev-vdW-DF2 it grew the metal in 13 of 15 that did (7 if every adsorbate crowds every other, and 4 in RPBE), though two of those were only a Cu precursor's own decomposition. The count stayed at 13 until more of nitrogen's steps were added, which made it 14, but that came after these results had been seen, so the gain is no test. It grew the metal in just 2 of 12 more that had been set aside as poorer tests. It grew a conducting nitride in 2 of 10 that did, and only from 450 °C. Of 28 that gave an oxide, another nitride or nothing, it wrongly grew the conductor in 11 (4 with that crowding), and nothing in 14. With O₂ or O₃ as the only co-reactant, all 12 processes of Co, Cu, Ni and W really gave oxides, but it gave the metal in 7. It was off by a mean 122 K (23% of the absolute temperature; +89 K with its sign) in 11 lowest reported temperatures of growth, most of all on the nitrides, against 79 K for guessing their median. In 11 temperatures of decomposition, many only bounds and none on Cu or Ni, it was off by 264 K (51%; +264 K), or 135 K (26%; +84 K) with graphite, against 66 K. Those figures count as 650 °C the 2 that didn't grow below that, and the 7 that didn't decompose (1 with graphite)."], "members": [{"member": "Pt(CH2CHCH2)2", "note": "Perhaps lower in rev-vdW-DF2, r²SCAN+rVV10 and optB88-vdW. As the precursor lands, a ligand already lets go of much of its hold on the metal, so its binding includes that, and its first barriers aren't those of the whole molecule. Whether a search finds such a form is partly chance, and can make similar precursors' binding differ by over 2 eV. The precursor's carbon has no sink in the model's main runs, so any that stays shuts the face, and limits the growth by assumption. A lack of deposition by the precursor alone, or a window's upper end, is therefore no sign that it's stable. In the other limit, if its carbon can also become graphite with no barrier, which may be too easy, the precursor alone first goes on depositing at 50 °C in rev-vdW-DF2. Only bare C atoms and chains become graphite, so any other fragments can jam the face, and delay that by over 100 K.", "rev-vdW-DF2": 323.0, "r²SCAN+rVV10": 323.0, "optB88-vdW": 323.0, "RPBE": 473.0}, {"member": "Pt(CH3)2(CO)2", "note": "With shared crowding, 473 K. The precursor's carbon has no sink in the model's main runs, so any that stays shuts the face, and limits the growth by assumption. A lack of deposition by the precursor alone, or a window's upper end, is therefore no sign that it's stable. In the other limit, if its carbon can also become graphite with no barrier, which may be too easy, the precursor alone first goes on depositing at 125 °C in rev-vdW-DF2. Only bare C atoms and chains become graphite, so any other fragments can jam the face, and delay that by over 100 K.", "rev-vdW-DF2": 398.0, "r²SCAN+rVV10": 398.0, "optB88-vdW": 398.0, "RPBE": 398.0}, {"member": "Pt(CH3)2(cod)", "note": "No temperature can be given in rev-vdW-DF2, r²SCAN+rVV10, optB88-vdW and RPBE. As the precursor lands, a ligand already lets go of much of its hold on the metal, so its binding includes that, and its first barriers aren't those of the whole molecule. Whether a search finds such a form is partly chance, and can make similar precursors' binding differ by over 2 eV. The precursor's carbon has no sink in the model's main runs, so any that stays shuts the face, and limits the growth by assumption. A lack of deposition by the precursor alone, or a window's upper end, is therefore no sign that it's stable. In the other limit, if its carbon can also become graphite with no barrier, which may be too easy, the precursor alone first goes on depositing at 450 °C in rev-vdW-DF2. Only bare C atoms and chains become graphite, so any other fragments can jam the face, and delay that by over 100 K."}, {"member": "Pt(CH3)3Cp", "note": "No temperature can be given in rev-vdW-DF2, r²SCAN+rVV10 and RPBE. In r²SCAN+rVV10 it may lie at a temperature above 673 K whose equations couldn't be integrated. As the precursor lands, a ligand already lets go of much of its hold on the metal, so its binding includes that, and its first barriers aren't those of the whole molecule. Whether a search finds such a form is partly chance, and can make similar precursors' binding differ by over 2 eV. The precursor's carbon has no sink in the model's main runs, so any that stays shuts the face, and limits the growth by assumption. A lack of deposition by the precursor alone, or a window's upper end, is therefore no sign that it's stable. In the other limit, if its carbon can also become graphite with no barrier, which may be too easy, the precursor alone first goes on depositing at 425 °C in rev-vdW-DF2. Only bare C atoms and chains become graphite, so any other fragments can jam the face, and delay that by over 100 K.", "optB88-vdW": 923.0}, {"member": "Pt(MeCp)(CH3)3", "note": "No temperature can be given in rev-vdW-DF2, r²SCAN+rVV10 and RPBE. The precursor's carbon has no sink in the model's main runs, so any that stays shuts the face, and limits the growth by assumption. A lack of deposition by the precursor alone, or a window's upper end, is therefore no sign that it's stable. In the other limit, if its carbon can also become graphite with no barrier, which may be too easy, the precursor alone first goes on depositing at 425 °C in rev-vdW-DF2. Only bare C atoms and chains become graphite, so any other fragments can jam the face, and delay that by over 100 K.", "optB88-vdW": 923.0}, {"member": "Pt(PF3)4", "note": "None up to 923 K in RPBE. Perhaps lower in rev-vdW-DF2, r²SCAN+rVV10 and optB88-vdW.", "rev-vdW-DF2": 323.0, "r²SCAN+rVV10": 323.0, "optB88-vdW": 323.0}, {"member": "Pt(acac)2", "note": "No temperature can be given in rev-vdW-DF2 and RPBE. The precursor's carbon has no sink in the model's main runs, so any that stays shuts the face, and limits the growth by assumption. A lack of deposition by the precursor alone, or a window's upper end, is therefore no sign that it's stable. In the other limit, if its carbon can also become graphite with no barrier, which may be too easy, the precursor alone first goes on depositing at 175 °C in rev-vdW-DF2. Only bare C atoms and chains become graphite, so any other fragments can jam the face, and delay that by over 100 K.", "r²SCAN+rVV10": 673.0, "optB88-vdW": 598.0}, {"member": "PtF6", "note": "None up to 923 K in rev-vdW-DF2, r²SCAN+rVV10, optB88-vdW and RPBE. PtF4 leaves as fast as its vapour pressure in the model allows at 50 to 75 °C in rev-vdW-DF2; 175 °C in r²SCAN+rVV10; 125 °C in optB88-vdW. That rate is an upper bound, and the pressure can be several powers of ten off, so any etching, onset or end of growth there is unsure."}], "agreement": {"margin": 25.0, "all methods but RPBE": {"on_each_member's_sign": {"agree": 4, "disagree": 0}, "on_each_pair's_order": {"agree": 5, "disagree": 0, "too_close_to_tell": 1}}, "all methods": {"on_each_member's_sign": {"agree": 4, "disagree": 0}, "on_each_pair's_order": {"agree": 4, "disagree": 1, "too_close_to_tell": 1}}, "r²SCAN+rVV10 against optB88-vdW": {"on_each_member's_sign": {"agree": 4, "disagree": 0}, "on_each_pair's_order": {"agree": 5, "disagree": 0, "too_close_to_tell": 1}, "mean_difference": 18.8, "mean_absolute_difference_as_percent_of_the_mean_size": 4.6, "mean_absolute_difference_in_changes_between_members_as_percent_of_their_mean_size": 25.0}, "rev-vdW-DF2 against optB88-vdW": {"on_each_member's_sign": {"agree": 3, "disagree": 0}, "on_each_pair's_order": {"agree": 2, "disagree": 0, "too_close_to_tell": 1}, "mean_difference": 0.0, "mean_absolute_difference_as_percent_of_the_mean_size": 0.0, "mean_absolute_difference_in_changes_between_members_as_percent_of_their_mean_size": 0.0}, "RPBE against optB88-vdW": {"on_each_member's_sign": {"agree": 2, "disagree": 0}, "on_each_pair's_order": {"agree": 0, "disagree": 1}, "mean_difference": 75.0, "mean_absolute_difference_as_percent_of_the_mean_size": 20.8, "mean_absolute_difference_in_changes_between_members_as_percent_of_their_mean_size": 200.0}}}, {"quantity": "the lowest temperature at which one dose of the precursor by itself leaves a C atom a nm² in broken ligands, in K", "methods_and_checks": ["Our own mean-field simulations of thermal ALD on one face of the film, every 25 °C from 50 to 650 °C, with rate constants from plane-wave DFT: rev-vdW-DF2's structures and vibrations, and each functional's single points. Doses are 10 Pa of the precursor for 2 s and 100 Pa of each co-reactant for 10 s. optB88-vdW is close kin to rev-vdW-DF2, and RPBE has no dispersion, which can give a molecule a false barrier to landing. The model has only the film's own surface and buries free carbon only where a quantity says so, so it can miss the decomposition that ends a real window. It assumes that by-products never return, so that an uphill cycle can run, that a dose of Si or B limits itself, and that just one layer of a compound film can react in a cycle, and mixes freely. It also assumes that H and a co-reactant's own species don't crowd the precursor's, though in DFT's layers they do. Many windows rest on that, so a note gives rev-vdW-DF2's value with shared crowding where it differs. Each cycle has its own list of steps, whose choice can change a carbon-bearing precursor's growth hundreds of times, and decide whether there is any. A full layer can jam, since a step's products need their whole size in it, which can give a false lack of growth. Growth can be very sensitive to those sizes: making one residue 7% smaller cut one cycle's a hundredfold, and giving fragments that differ only in H their own sizes, in place of one, moved some onsets by over 200 K, in several functionals alike. Growth counts as the film's where it's near its composition, the precursor doesn't go on depositing with its residues, and no one foreign solid stays favoured, with over one atom a nm² of its foreign elements on the face, through all the doses (in unlimited growth, the precursor's) of the last cycle, or of most of the last ones where they swing. One usually is after some dose, so a real film may be impure. Growth doesn't count as self-limited where a longer dose of the precursor, or of a co-reactant with Al or Zn, was found to raise the deposit steeply, to several layers. All four functionals put every checked deposition from a halide, a carbonyl or RuO4 too far uphill, by about half of its enthalpy's mean size, so a lack of growth, or etching, may be false even where they agree. This model missed our pass mark against published processes (70% of each outcome right, and temperatures within 50 K, better than guessing their median and 75% in order). So did an earlier version, whose cases guided its changes. It ran at its own doses, on flat faces, and is fitted to no case, but wasn't built blind to any. Growth counted, self-limited or not, at any temperature that the paper tried, unless one foreign solid stayed favoured. The figures are rev-vdW-DF2's. Its new cases are too few for a pass. Of 6 processes that grew the metal, it grew it in 3, but all of those are just old cases with one more dose. In 6 that grew an oxide or a nitride, it grew no metal, but nothing else either. For 7 precursors, its temperatures of decomposition were a mean 219 K from the published ones (42% of the absolute temperature; +162 K with its sign), or 120 K (23%; +40 K) if their carbon can become graphite, against 85 K for guessing their median. Many of the published ones are only upper bounds, and one is disputed. On the old cases, which are no test of the changes, it grew the metal in 19 of the 24 that did (RPBE in 4, and rev-vdW-DF2 in 2 if every adsorbate crowds every other), and wrongly in 3 of the 11 that didn't. It was off by 78 K (16%; +58 K) in 18 lowest reported temperatures of growth, against 47 K for guessing, and by 267 K (50%; +255 K) in 8 of decomposition, or 126 K (24%; +37 K) with graphite, against 86 K. Temperatures outside 50 to 650 °C count as those ends, and without graphite 9 of the 15 precursors didn't decompose below 650 °C. Most of the processes that grew the metal burn the ligands of Ru, Rh or Ir, and none confirms the model's growth from a chloride, or of a silicide or an aluminide. The model also missed our pass mark on published processes for Co, Cu, Ni, Pt, W and four nitrides, with no silicide or aluminide among them. They were listed beforehand, but the model was then changed after runs on closely related cycles, and a few weren't calculated. In rev-vdW-DF2 it grew the metal in 13 of 15 that did (7 if every adsorbate crowds every other, and 4 in RPBE), though two of those were only a Cu precursor's own decomposition. The count stayed at 13 until more of nitrogen's steps were added, which made it 14, but that came after these results had been seen, so the gain is no test. It grew the metal in just 2 of 12 more that had been set aside as poorer tests. It grew a conducting nitride in 2 of 10 that did, and only from 450 °C. Of 28 that gave an oxide, another nitride or nothing, it wrongly grew the conductor in 11 (4 with that crowding), and nothing in 14. With O₂ or O₃ as the only co-reactant, all 12 processes of Co, Cu, Ni and W really gave oxides, but it gave the metal in 7. It was off by a mean 122 K (23% of the absolute temperature; +89 K with its sign) in 11 lowest reported temperatures of growth, most of all on the nitrides, against 79 K for guessing their median. In 11 temperatures of decomposition, many only bounds and none on Cu or Ni, it was off by 264 K (51%; +264 K), or 135 K (26%; +84 K) with graphite, against 66 K. Those figures count as 650 °C the 2 that didn't grow below that, and the 7 that didn't decompose (1 with graphite)."], "members": [{"member": "Pt(CH2CHCH2)2", "note": "Perhaps lower in rev-vdW-DF2, r²SCAN+rVV10 and optB88-vdW. As the precursor lands, a ligand already lets go of much of its hold on the metal, so its binding includes that, and its first barriers aren't those of the whole molecule. Whether a search finds such a form is partly chance, and can make similar precursors' binding differ by over 2 eV. The precursor's carbon has no sink in the model's main runs, so any that stays shuts the face, and limits the growth by assumption. A lack of deposition by the precursor alone, or a window's upper end, is therefore no sign that it's stable. In the other limit, if its carbon can also become graphite with no barrier, which may be too easy, the precursor alone first goes on depositing at 50 °C in rev-vdW-DF2. Only bare C atoms and chains become graphite, so any other fragments can jam the face, and delay that by over 100 K.", "rev-vdW-DF2": 323.0, "r²SCAN+rVV10": 323.0, "optB88-vdW": 323.0, "RPBE": 348.0}, {"member": "Pt(CH3)2(CO)2", "note": "Perhaps lower in rev-vdW-DF2, r²SCAN+rVV10, optB88-vdW and RPBE. The precursor's carbon has no sink in the model's main runs, so any that stays shuts the face, and limits the growth by assumption. A lack of deposition by the precursor alone, or a window's upper end, is therefore no sign that it's stable. In the other limit, if its carbon can also become graphite with no barrier, which may be too easy, the precursor alone first goes on depositing at 125 °C in rev-vdW-DF2. Only bare C atoms and chains become graphite, so any other fragments can jam the face, and delay that by over 100 K.", "rev-vdW-DF2": 323.0, "r²SCAN+rVV10": 323.0, "optB88-vdW": 323.0, "RPBE": 323.0}, {"member": "Pt(CH3)2(cod)", "note": "None up to 923 K in RPBE. Perhaps lower in rev-vdW-DF2, r²SCAN+rVV10 and optB88-vdW. As the precursor lands, a ligand already lets go of much of its hold on the metal, so its binding includes that, and its first barriers aren't those of the whole molecule. Whether a search finds such a form is partly chance, and can make similar precursors' binding differ by over 2 eV. The precursor's carbon has no sink in the model's main runs, so any that stays shuts the face, and limits the growth by assumption. A lack of deposition by the precursor alone, or a window's upper end, is therefore no sign that it's stable. In the other limit, if its carbon can also become graphite with no barrier, which may be too easy, the precursor alone first goes on depositing at 450 °C in rev-vdW-DF2. Only bare C atoms and chains become graphite, so any other fragments can jam the face, and delay that by over 100 K.", "rev-vdW-DF2": 323.0, "r²SCAN+rVV10": 323.0, "optB88-vdW": 323.0}, {"member": "Pt(CH3)3Cp", "note": "None up to 923 K in RPBE. Perhaps lower in rev-vdW-DF2, r²SCAN+rVV10 and optB88-vdW. As the precursor lands, a ligand already lets go of much of its hold on the metal, so its binding includes that, and its first barriers aren't those of the whole molecule. Whether a search finds such a form is partly chance, and can make similar precursors' binding differ by over 2 eV. The precursor's carbon has no sink in the model's main runs, so any that stays shuts the face, and limits the growth by assumption. A lack of deposition by the precursor alone, or a window's upper end, is therefore no sign that it's stable. In the other limit, if its carbon can also become graphite with no barrier, which may be too easy, the precursor alone first goes on depositing at 425 °C in rev-vdW-DF2. Only bare C atoms and chains become graphite, so any other fragments can jam the face, and delay that by over 100 K.", "rev-vdW-DF2": 323.0, "r²SCAN+rVV10": 323.0, "optB88-vdW": 323.0}, {"member": "Pt(MeCp)(CH3)3", "note": "None up to 923 K in RPBE. Perhaps lower in rev-vdW-DF2, r²SCAN+rVV10 and optB88-vdW. The precursor's carbon has no sink in the model's main runs, so any that stays shuts the face, and limits the growth by assumption. A lack of deposition by the precursor alone, or a window's upper end, is therefore no sign that it's stable. In the other limit, if its carbon can also become graphite with no barrier, which may be too easy, the precursor alone first goes on depositing at 425 °C in rev-vdW-DF2. Only bare C atoms and chains become graphite, so any other fragments can jam the face, and delay that by over 100 K.", "rev-vdW-DF2": 323.0, "r²SCAN+rVV10": 323.0, "optB88-vdW": 323.0}, {"member": "Pt(acac)2", "note": "None up to 923 K in RPBE. Perhaps lower in rev-vdW-DF2, r²SCAN+rVV10 and optB88-vdW. The precursor's carbon has no sink in the model's main runs, so any that stays shuts the face, and limits the growth by assumption. A lack of deposition by the precursor alone, or a window's upper end, is therefore no sign that it's stable. In the other limit, if its carbon can also become graphite with no barrier, which may be too easy, the precursor alone first goes on depositing at 175 °C in rev-vdW-DF2. Only bare C atoms and chains become graphite, so any other fragments can jam the face, and delay that by over 100 K.", "rev-vdW-DF2": 323.0, "r²SCAN+rVV10": 323.0, "optB88-vdW": 323.0}], "agreement": {"margin": 25.0, "all methods but RPBE": {"on_each_member's_sign": {"agree": 6, "disagree": 0}, "on_each_pair's_order": {"agree": 0, "disagree": 0, "too_close_to_tell": 15}}, "all methods": {"on_each_member's_sign": {"agree": 6, "disagree": 0}, "on_each_pair's_order": {"agree": 0, "disagree": 0, "too_close_to_tell": 15}}, "r²SCAN+rVV10 against rev-vdW-DF2": {"on_each_member's_sign": {"agree": 6, "disagree": 0}, "on_each_pair's_order": {"agree": 0, "disagree": 0, "too_close_to_tell": 15}, "mean_difference": 0.0, "mean_absolute_difference_as_percent_of_the_mean_size": 0.0, "mean_absolute_difference_in_changes_between_members_as_percent_of_their_mean_size": null}, "optB88-vdW against rev-vdW-DF2": {"on_each_member's_sign": {"agree": 6, "disagree": 0}, "on_each_pair's_order": {"agree": 0, "disagree": 0, "too_close_to_tell": 15}, "mean_difference": 0.0, "mean_absolute_difference_as_percent_of_the_mean_size": 0.0, "mean_absolute_difference_in_changes_between_members_as_percent_of_their_mean_size": null}, "RPBE against rev-vdW-DF2": {"on_each_member's_sign": {"agree": 2, "disagree": 0}, "on_each_pair's_order": {"agree": 0, "disagree": 0, "too_close_to_tell": 1}, "mean_difference": 12.5, "mean_absolute_difference_as_percent_of_the_mean_size": 3.9, "mean_absolute_difference_in_changes_between_members_as_percent_of_their_mean_size": null}}}, {"quantity": "the lowest temperature at which the precursor by itself goes on depositing if its carbon can also become graphite with no barrier, in K", "methods_and_checks": ["Our own mean-field simulations of thermal ALD on one face of the film, every 25 °C from 50 to 650 °C, with rate constants from plane-wave DFT: rev-vdW-DF2's structures and vibrations, and each functional's single points. Doses are 10 Pa of the precursor for 2 s and 100 Pa of each co-reactant for 10 s. optB88-vdW is close kin to rev-vdW-DF2, and RPBE has no dispersion, which can give a molecule a false barrier to landing. The model has only the film's own surface and buries free carbon only where a quantity says so, so it can miss the decomposition that ends a real window. It assumes that by-products never return, so that an uphill cycle can run, that a dose of Si or B limits itself, and that just one layer of a compound film can react in a cycle, and mixes freely. It also assumes that H and a co-reactant's own species don't crowd the precursor's, though in DFT's layers they do. Many windows rest on that, so a note gives rev-vdW-DF2's value with shared crowding where it differs. Each cycle has its own list of steps, whose choice can change a carbon-bearing precursor's growth hundreds of times, and decide whether there is any. A full layer can jam, since a step's products need their whole size in it, which can give a false lack of growth. Growth can be very sensitive to those sizes: making one residue 7% smaller cut one cycle's a hundredfold, and giving fragments that differ only in H their own sizes, in place of one, moved some onsets by over 200 K, in several functionals alike. Growth counts as the film's where it's near its composition, the precursor doesn't go on depositing with its residues, and no one foreign solid stays favoured, with over one atom a nm² of its foreign elements on the face, through all the doses (in unlimited growth, the precursor's) of the last cycle, or of most of the last ones where they swing. One usually is after some dose, so a real film may be impure. Growth doesn't count as self-limited where a longer dose of the precursor, or of a co-reactant with Al or Zn, was found to raise the deposit steeply, to several layers. All four functionals put every checked deposition from a halide, a carbonyl or RuO4 too far uphill, by about half of its enthalpy's mean size, so a lack of growth, or etching, may be false even where they agree. This model missed our pass mark against published processes (70% of each outcome right, and temperatures within 50 K, better than guessing their median and 75% in order). So did an earlier version, whose cases guided its changes. It ran at its own doses, on flat faces, and is fitted to no case, but wasn't built blind to any. Growth counted, self-limited or not, at any temperature that the paper tried, unless one foreign solid stayed favoured. The figures are rev-vdW-DF2's. Its new cases are too few for a pass. Of 6 processes that grew the metal, it grew it in 3, but all of those are just old cases with one more dose. In 6 that grew an oxide or a nitride, it grew no metal, but nothing else either. For 7 precursors, its temperatures of decomposition were a mean 219 K from the published ones (42% of the absolute temperature; +162 K with its sign), or 120 K (23%; +40 K) if their carbon can become graphite, against 85 K for guessing their median. Many of the published ones are only upper bounds, and one is disputed. On the old cases, which are no test of the changes, it grew the metal in 19 of the 24 that did (RPBE in 4, and rev-vdW-DF2 in 2 if every adsorbate crowds every other), and wrongly in 3 of the 11 that didn't. It was off by 78 K (16%; +58 K) in 18 lowest reported temperatures of growth, against 47 K for guessing, and by 267 K (50%; +255 K) in 8 of decomposition, or 126 K (24%; +37 K) with graphite, against 86 K. Temperatures outside 50 to 650 °C count as those ends, and without graphite 9 of the 15 precursors didn't decompose below 650 °C. Most of the processes that grew the metal burn the ligands of Ru, Rh or Ir, and none confirms the model's growth from a chloride, or of a silicide or an aluminide. The model also missed our pass mark on published processes for Co, Cu, Ni, Pt, W and four nitrides, with no silicide or aluminide among them. They were listed beforehand, but the model was then changed after runs on closely related cycles, and a few weren't calculated. In rev-vdW-DF2 it grew the metal in 13 of 15 that did (7 if every adsorbate crowds every other, and 4 in RPBE), though two of those were only a Cu precursor's own decomposition. The count stayed at 13 until more of nitrogen's steps were added, which made it 14, but that came after these results had been seen, so the gain is no test. It grew the metal in just 2 of 12 more that had been set aside as poorer tests. It grew a conducting nitride in 2 of 10 that did, and only from 450 °C. Of 28 that gave an oxide, another nitride or nothing, it wrongly grew the conductor in 11 (4 with that crowding), and nothing in 14. With O₂ or O₃ as the only co-reactant, all 12 processes of Co, Cu, Ni and W really gave oxides, but it gave the metal in 7. It was off by a mean 122 K (23% of the absolute temperature; +89 K with its sign) in 11 lowest reported temperatures of growth, most of all on the nitrides, against 79 K for guessing their median. In 11 temperatures of decomposition, many only bounds and none on Cu or Ni, it was off by 264 K (51%; +264 K), or 135 K (26%; +84 K) with graphite, against 66 K. Those figures count as 650 °C the 2 that didn't grow below that, and the 7 that didn't decompose (1 with graphite)."], "members": [{"member": "Pt(CH2CHCH2)2", "note": "Perhaps lower in rev-vdW-DF2, r²SCAN+rVV10 and optB88-vdW. As the precursor lands, a ligand already lets go of much of its hold on the metal, so its binding includes that, and its first barriers aren't those of the whole molecule. Whether a search finds such a form is partly chance, and can make similar precursors' binding differ by over 2 eV. The precursor's carbon has no sink in the model's main runs, so any that stays shuts the face, and limits the growth by assumption. A lack of deposition by the precursor alone, or a window's upper end, is therefore no sign that it's stable. In the other limit, if its carbon can also become graphite with no barrier, which may be too easy, the precursor alone first goes on depositing at 50 °C in rev-vdW-DF2. Only bare C atoms and chains become graphite, so any other fragments can jam the face, and delay that by over 100 K.", "rev-vdW-DF2": 323.0, "r²SCAN+rVV10": 323.0, "optB88-vdW": 323.0, "RPBE": 473.0}, {"member": "Pt(CH3)2(CO)2", "note": "With shared crowding, 473 K. The precursor's carbon has no sink in the model's main runs, so any that stays shuts the face, and limits the growth by assumption. A lack of deposition by the precursor alone, or a window's upper end, is therefore no sign that it's stable. In the other limit, if its carbon can also become graphite with no barrier, which may be too easy, the precursor alone first goes on depositing at 125 °C in rev-vdW-DF2. Only bare C atoms and chains become graphite, so any other fragments can jam the face, and delay that by over 100 K.", "rev-vdW-DF2": 398.0, "r²SCAN+rVV10": 398.0, "optB88-vdW": 398.0, "RPBE": 398.0}, {"member": "Pt(CH3)2(cod)", "note": "No temperature can be given in RPBE. With shared crowding, 673 K. As the precursor lands, a ligand already lets go of much of its hold on the metal, so its binding includes that, and its first barriers aren't those of the whole molecule. Whether a search finds such a form is partly chance, and can make similar precursors' binding differ by over 2 eV. The precursor's carbon has no sink in the model's main runs, so any that stays shuts the face, and limits the growth by assumption. A lack of deposition by the precursor alone, or a window's upper end, is therefore no sign that it's stable. In the other limit, if its carbon can also become graphite with no barrier, which may be too easy, the precursor alone first goes on depositing at 450 °C in rev-vdW-DF2. Only bare C atoms and chains become graphite, so any other fragments can jam the face, and delay that by over 100 K.", "rev-vdW-DF2": 723.0, "r²SCAN+rVV10": 773.0, "optB88-vdW": 673.0}, {"member": "Pt(CH3)3Cp", "note": "No temperature can be given in RPBE. With shared crowding, 723 K. As the precursor lands, a ligand already lets go of much of its hold on the metal, so its binding includes that, and its first barriers aren't those of the whole molecule. Whether a search finds such a form is partly chance, and can make similar precursors' binding differ by over 2 eV. The precursor's carbon has no sink in the model's main runs, so any that stays shuts the face, and limits the growth by assumption. A lack of deposition by the precursor alone, or a window's upper end, is therefore no sign that it's stable. In the other limit, if its carbon can also become graphite with no barrier, which may be too easy, the precursor alone first goes on depositing at 425 °C in rev-vdW-DF2. Only bare C atoms and chains become graphite, so any other fragments can jam the face, and delay that by over 100 K.", "rev-vdW-DF2": 698.0, "r²SCAN+rVV10": 773.0, "optB88-vdW": 698.0}, {"member": "Pt(MeCp)(CH3)3", "note": "No temperature can be given in RPBE. With shared crowding, 673 K. The precursor's carbon has no sink in the model's main runs, so any that stays shuts the face, and limits the growth by assumption. A lack of deposition by the precursor alone, or a window's upper end, is therefore no sign that it's stable. In the other limit, if its carbon can also become graphite with no barrier, which may be too easy, the precursor alone first goes on depositing at 425 °C in rev-vdW-DF2. Only bare C atoms and chains become graphite, so any other fragments can jam the face, and delay that by over 100 K.", "rev-vdW-DF2": 698.0, "r²SCAN+rVV10": 748.0, "optB88-vdW": 498.0}, {"member": "Pt(acac)2", "note": "No temperature can be given in RPBE. With shared crowding, 473 K. The precursor's carbon has no sink in the model's main runs, so any that stays shuts the face, and limits the growth by assumption. A lack of deposition by the precursor alone, or a window's upper end, is therefore no sign that it's stable. In the other limit, if its carbon can also become graphite with no barrier, which may be too easy, the precursor alone first goes on depositing at 175 °C in rev-vdW-DF2. Only bare C atoms and chains become graphite, so any other fragments can jam the face, and delay that by over 100 K.", "rev-vdW-DF2": 448.0, "r²SCAN+rVV10": 423.0, "optB88-vdW": 473.0}], "agreement": {"margin": 25.0, "all methods but RPBE": {"on_each_member's_sign": {"agree": 6, "disagree": 0}, "on_each_pair's_order": {"agree": 10, "disagree": 0, "too_close_to_tell": 5}}, "all methods": {"on_each_member's_sign": {"agree": 6, "disagree": 0}, "on_each_pair's_order": {"agree": 9, "disagree": 1, "too_close_to_tell": 5}}, "r²SCAN+rVV10 against rev-vdW-DF2": {"on_each_member's_sign": {"agree": 6, "disagree": 0}, "on_each_pair's_order": {"agree": 11, "disagree": 0, "too_close_to_tell": 4}, "mean_difference": 25.0, "mean_absolute_difference_as_percent_of_the_mean_size": 6.1, "mean_absolute_difference_in_changes_between_members_as_percent_of_their_mean_size": 22.2}, "optB88-vdW against rev-vdW-DF2": {"on_each_member's_sign": {"agree": 6, "disagree": 0}, "on_each_pair's_order": {"agree": 11, "disagree": 0, "too_close_to_tell": 4}, "mean_difference": -37.5, "mean_absolute_difference_as_percent_of_the_mean_size": 8.4, "mean_absolute_difference_in_changes_between_members_as_percent_of_their_mean_size": 40.5}, "RPBE against rev-vdW-DF2": {"on_each_member's_sign": {"agree": 2, "disagree": 0}, "on_each_pair's_order": {"agree": 0, "disagree": 1}, "mean_difference": 75.0, "mean_absolute_difference_as_percent_of_the_mean_size": 20.8, "mean_absolute_difference_in_changes_between_members_as_percent_of_their_mean_size": 200.0}}}, {"quantity": "the width of the film's window of self-limited growth up to 400 °C, in K (25 for each temperature in it)", "methods_and_checks": ["Our own mean-field simulations of thermal ALD on one face of the film, every 25 °C from 50 to 650 °C, with rate constants from plane-wave DFT: rev-vdW-DF2's structures and vibrations, and each functional's single points. Doses are 10 Pa of the precursor for 2 s and 100 Pa of each co-reactant for 10 s. optB88-vdW is close kin to rev-vdW-DF2, and RPBE has no dispersion, which can give a molecule a false barrier to landing. The model has only the film's own surface and buries free carbon only where a quantity says so, so it can miss the decomposition that ends a real window. It assumes that by-products never return, so that an uphill cycle can run, that a dose of Si or B limits itself, and that just one layer of a compound film can react in a cycle, and mixes freely. It also assumes that H and a co-reactant's own species don't crowd the precursor's, though in DFT's layers they do. Many windows rest on that, so a note gives rev-vdW-DF2's value with shared crowding where it differs. Each cycle has its own list of steps, whose choice can change a carbon-bearing precursor's growth hundreds of times, and decide whether there is any. A full layer can jam, since a step's products need their whole size in it, which can give a false lack of growth. Growth can be very sensitive to those sizes: making one residue 7% smaller cut one cycle's a hundredfold, and giving fragments that differ only in H their own sizes, in place of one, moved some onsets by over 200 K, in several functionals alike. Growth counts as the film's where it's near its composition, the precursor doesn't go on depositing with its residues, and no one foreign solid stays favoured, with over one atom a nm² of its foreign elements on the face, through all the doses (in unlimited growth, the precursor's) of the last cycle, or of most of the last ones where they swing. One usually is after some dose, so a real film may be impure. Growth doesn't count as self-limited where a longer dose of the precursor, or of a co-reactant with Al or Zn, was found to raise the deposit steeply, to several layers. All four functionals put every checked deposition from a halide, a carbonyl or RuO4 too far uphill, by about half of its enthalpy's mean size, so a lack of growth, or etching, may be false even where they agree. This model missed our pass mark against published processes (70% of each outcome right, and temperatures within 50 K, better than guessing their median and 75% in order). So did an earlier version, whose cases guided its changes. It ran at its own doses, on flat faces, and is fitted to no case, but wasn't built blind to any. Growth counted, self-limited or not, at any temperature that the paper tried, unless one foreign solid stayed favoured. The figures are rev-vdW-DF2's. Its new cases are too few for a pass. Of 6 processes that grew the metal, it grew it in 3, but all of those are just old cases with one more dose. In 6 that grew an oxide or a nitride, it grew no metal, but nothing else either. For 7 precursors, its temperatures of decomposition were a mean 219 K from the published ones (42% of the absolute temperature; +162 K with its sign), or 120 K (23%; +40 K) if their carbon can become graphite, against 85 K for guessing their median. Many of the published ones are only upper bounds, and one is disputed. On the old cases, which are no test of the changes, it grew the metal in 19 of the 24 that did (RPBE in 4, and rev-vdW-DF2 in 2 if every adsorbate crowds every other), and wrongly in 3 of the 11 that didn't. It was off by 78 K (16%; +58 K) in 18 lowest reported temperatures of growth, against 47 K for guessing, and by 267 K (50%; +255 K) in 8 of decomposition, or 126 K (24%; +37 K) with graphite, against 86 K. Temperatures outside 50 to 650 °C count as those ends, and without graphite 9 of the 15 precursors didn't decompose below 650 °C. Most of the processes that grew the metal burn the ligands of Ru, Rh or Ir, and none confirms the model's growth from a chloride, or of a silicide or an aluminide. The model also missed our pass mark on published processes for Co, Cu, Ni, Pt, W and four nitrides, with no silicide or aluminide among them. They were listed beforehand, but the model was then changed after runs on closely related cycles, and a few weren't calculated. In rev-vdW-DF2 it grew the metal in 13 of 15 that did (7 if every adsorbate crowds every other, and 4 in RPBE), though two of those were only a Cu precursor's own decomposition. The count stayed at 13 until more of nitrogen's steps were added, which made it 14, but that came after these results had been seen, so the gain is no test. It grew the metal in just 2 of 12 more that had been set aside as poorer tests. It grew a conducting nitride in 2 of 10 that did, and only from 450 °C. Of 28 that gave an oxide, another nitride or nothing, it wrongly grew the conductor in 11 (4 with that crowding), and nothing in 14. With O₂ or O₃ as the only co-reactant, all 12 processes of Co, Cu, Ni and W really gave oxides, but it gave the metal in 7. It was off by a mean 122 K (23% of the absolute temperature; +89 K with its sign) in 11 lowest reported temperatures of growth, most of all on the nitrides, against 79 K for guessing their median. In 11 temperatures of decomposition, many only bounds and none on Cu or Ni, it was off by 264 K (51%; +264 K), or 135 K (26%; +84 K) with graphite, against 66 K. Those figures count as 650 °C the 2 that didn't grow below that, and the 7 that didn't decompose (1 with graphite)."], "members": [{"member": "Pt(CH2CHCH2)2", "note": "As the precursor lands, a ligand already lets go of much of its hold on the metal, so its binding includes that, and its first barriers aren't those of the whole molecule. Whether a search finds such a form is partly chance, and can make similar precursors' binding differ by over 2 eV. The precursor's carbon has no sink in the model's main runs, so any that stays shuts the face, and limits the growth by assumption. A lack of deposition by the precursor alone, or a window's upper end, is therefore no sign that it's stable. In the other limit, if its carbon can also become graphite with no barrier, which may be too easy, the precursor alone first goes on depositing at 50 °C in rev-vdW-DF2. Only bare C atoms and chains become graphite, so any other fragments can jam the face, and delay that by over 100 K.", "rev-vdW-DF2": 0.0, "r²SCAN+rVV10": 0.0, "optB88-vdW": 0.0, "RPBE": 0.0}, {"member": "Pt(CH3)2(CO)2", "note": "The precursor's carbon has no sink in the model's main runs, so any that stays shuts the face, and limits the growth by assumption. A lack of deposition by the precursor alone, or a window's upper end, is therefore no sign that it's stable. In the other limit, if its carbon can also become graphite with no barrier, which may be too easy, the precursor alone first goes on depositing at 125 °C in rev-vdW-DF2. Only bare C atoms and chains become graphite, so any other fragments can jam the face, and delay that by over 100 K. Growth counts as self-limited at 125 °C in rev-vdW-DF2, though it's unlimited at a lower temperature. Only thresholds tell the two apart, so it may still rise in step with the dose. At 100 °C in rev-vdW-DF2 the cycles don't settle, but swing, and their mean is given. Such swings need the model's uniform layer, and may not be real.", "rev-vdW-DF2": 0.0, "r²SCAN+rVV10": 0.0, "optB88-vdW": 0.0, "RPBE": 0.0}, {"member": "Pt(CH3)2(cod)", "note": "As the precursor lands, a ligand already lets go of much of its hold on the metal, so its binding includes that, and its first barriers aren't those of the whole molecule. Whether a search finds such a form is partly chance, and can make similar precursors' binding differ by over 2 eV. The precursor's carbon has no sink in the model's main runs, so any that stays shuts the face, and limits the growth by assumption. A lack of deposition by the precursor alone, or a window's upper end, is therefore no sign that it's stable. In the other limit, if its carbon can also become graphite with no barrier, which may be too easy, the precursor alone first goes on depositing at 450 °C in rev-vdW-DF2. Only bare C atoms and chains become graphite, so any other fragments can jam the face, and delay that by over 100 K.", "rev-vdW-DF2": 0.0, "r²SCAN+rVV10": 0.0, "optB88-vdW": 0.0, "RPBE": 0.0}, {"member": "Pt(CH3)3Cp", "note": "With shared crowding, 0 K. At 100 °C rev-vdW-DF2 favours solid C after Pt(CH3)3Cp, by 1.03 eV an atom. The model keeps such atoms on top, for another dose to remove, so a real film may be less pure, or that solid. As the precursor lands, a ligand already lets go of much of its hold on the metal, so its binding includes that, and its first barriers aren't those of the whole molecule. Whether a search finds such a form is partly chance, and can make similar precursors' binding differ by over 2 eV. The precursor's carbon has no sink in the model's main runs, so any that stays shuts the face, and limits the growth by assumption. A lack of deposition by the precursor alone, or a window's upper end, is therefore no sign that it's stable. In the other limit, if its carbon can also become graphite with no barrier, which may be too easy, the precursor alone first goes on depositing at 425 °C in rev-vdW-DF2. Only bare C atoms and chains become graphite, so any other fragments can jam the face, and delay that by over 100 K. ", "rev-vdW-DF2": 75.0, "r²SCAN+rVV10": 100.0, "optB88-vdW": 0.0, "RPBE": 0.0}, {"member": "Pt(MeCp)(CH3)3", "note": "The precursor's carbon has no sink in the model's main runs, so any that stays shuts the face, and limits the growth by assumption. A lack of deposition by the precursor alone, or a window's upper end, is therefore no sign that it's stable. In the other limit, if its carbon can also become graphite with no barrier, which may be too easy, the precursor alone first goes on depositing at 425 °C in rev-vdW-DF2. Only bare C atoms and chains become graphite, so any other fragments can jam the face, and delay that by over 100 K. ", "rev-vdW-DF2": 0.0, "r²SCAN+rVV10": 0.0, "optB88-vdW": 0.0, "RPBE": 0.0}, {"member": "Pt(PF3)4", "rev-vdW-DF2": 0.0, "r²SCAN+rVV10": 0.0, "optB88-vdW": 0.0, "RPBE": 0.0}, {"member": "Pt(acac)2", "note": "The precursor's carbon has no sink in the model's main runs, so any that stays shuts the face, and limits the growth by assumption. A lack of deposition by the precursor alone, or a window's upper end, is therefore no sign that it's stable. In the other limit, if its carbon can also become graphite with no barrier, which may be too easy, the precursor alone first goes on depositing at 175 °C in rev-vdW-DF2. Only bare C atoms and chains become graphite, so any other fragments can jam the face, and delay that by over 100 K. At 125 to 150 °C in optB88-vdW the cycles don't settle, but swing, and their mean is given. Such swings need the model's uniform layer, and may not be real.", "rev-vdW-DF2": 0.0, "r²SCAN+rVV10": 0.0, "optB88-vdW": 0.0, "RPBE": 0.0}, {"member": "PtF6", "note": "With shared crowding, 50 K. At 100 °C rev-vdW-DF2 favours solid PtF4 after PtF6, by 0.26 eV an atom. The model keeps such atoms on top, for another dose to remove, so a real film may be less pure, or that solid. PtF4 or PtF5 leaves as fast as its vapour pressure in the model allows at 50 to 75 °C in rev-vdW-DF2; 175 °C in r²SCAN+rVV10; 125 to 150 °C in optB88-vdW. That rate is an upper bound, and the pressure can be several powers of ten off, so any etching, onset or end of growth there is unsure. Up to 400 °C the film is etched as PtF4 in only some functionals (125 to 400 °C in RPBE), so that may be their error. At 125 °C that gas's vapour pressure is about 1e-2 Pa in rev-vdW-DF2, 1e-8 Pa in r²SCAN+rVV10, 1e-5 Pa in optB88-vdW and 1e12 Pa in RPBE.", "rev-vdW-DF2": 75.0, "r²SCAN+rVV10": 0.0, "optB88-vdW": 50.0, "RPBE": 0.0}], "agreement": {"margin": 25.0, "all methods but RPBE": {"on_each_member's_sign": {"agree": 0, "disagree": 0, "too_close_to_tell": 8}, "on_each_pair's_order": {"agree": 0, "disagree": 1, "too_close_to_tell": 27}}, "all methods": {"on_each_member's_sign": {"agree": 0, "disagree": 0, "too_close_to_tell": 8}, "on_each_pair's_order": {"agree": 0, "disagree": 1, "too_close_to_tell": 27}}, "r²SCAN+rVV10 against rev-vdW-DF2": {"on_each_member's_sign": {"agree": 1, "disagree": 0, "too_close_to_tell": 7}, "on_each_pair's_order": {"agree": 6, "disagree": 0, "too_close_to_tell": 22}, "mean_difference": -6.25, "mean_absolute_difference_as_percent_of_the_mean_size": null, "mean_absolute_difference_in_changes_between_members_as_percent_of_their_mean_size": 77.8}, "optB88-vdW against rev-vdW-DF2": {"on_each_member's_sign": {"agree": 1, "disagree": 0, "too_close_to_tell": 7}, "on_each_pair's_order": {"agree": 6, "disagree": 0, "too_close_to_tell": 22}, "mean_difference": -12.5, "mean_absolute_difference_as_percent_of_the_mean_size": null, "mean_absolute_difference_in_changes_between_members_as_percent_of_their_mean_size": 72.2}, "RPBE against rev-vdW-DF2": {"on_each_member's_sign": {"agree": 0, "disagree": 0, "too_close_to_tell": 8}, "on_each_pair's_order": {"agree": 0, "disagree": 0, "too_close_to_tell": 28}, "mean_difference": -18.8, "mean_absolute_difference_as_percent_of_the_mean_size": null, "mean_absolute_difference_in_changes_between_members_as_percent_of_their_mean_size": 100.0}}}]}